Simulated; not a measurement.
{"material": "amorphous Ge₂₈Ga₇Te₆₅", "family": "chalcogenide glasses", "design": {"Ge": 28, "As": 0, "Sb": 0, "Si": 0, "Ga": 7, "chalcogens": {"Te": 100}}, "nominal_atomic_percent": {"Ge": 28, "Ga": 7, "Te": 65.0}, "method": "One small cell of this glass, which a learned potential quenched from the melt. r²SCAN-D3 in the DFT code relaxed the atoms without spin, in a cell whose volume the potential had set, and HSE06 was run on the result. A gap lies between a cell's highest filled and lowest empty levels at Γ. The gap without tail states leaves about four orbitals per hundred atoms out of each band. The formation energy is from the elements' crystals, with no correction. The quench is many orders of magnitude faster than any real melt's, and the glass has no hydrogen or pores, so a deposited film may be denser or lighter. This composition may crystallise or unmix when it is really melted. In tests r²SCAN-D3 lowered the potential's resting cells by 20 to 75 meV/atom, so the potential's structures are approximate.", "check_against_measurements": "None of these values has been checked against measurements.", "atoms_in_the_cell": {"Ga": 4, "Ge": 23, "Te": 52}, "shows_crystalline_order": false, "formation_energy_ev_per_atom": -0.01, "r2scan_gap_ev": 0.48, "r2scan_gap_without_tail_states_ev": 1.009, "hse06_gap_ev": 0.726, "hse06_gap_without_tail_states_ev": 1.354, "relaxation": {"converged": true, "steps": 19, "energy_change_ev": -2.394, "largest_force_left_ev_per_angstrom": 0.04}, "structure_from_the_learned_potential": {"cubic_cell_side_angstrom": 13.881, "positions_angstrom": {"Ga": [[1.282, 13.163, 4.4], [8.886, 6.259, 2.873], [3.19, 11.256, 11.292], [8.442, 12.32, 6.082]], "Ge": [[7.534, 10.017, 3.87], [2.304, 2.911, 0.716], [9.577, 9.198, 11.028], [8.009, 8.108, 7.754], [2.712, 10.238, 7.007], [11.848, 7.194, 5.21], [0.925, 13.249, 8.492], [3.129, 5.026, 8.02], [6.757, 7.588, 0.493], [7.906, 13.832, 2.726], [10.764, 12.433, 9.105], [0.248, 10.519, 13.744], [1.11, 10.55, 2.21], [6.316, 9.02, 12.136], [3.782, 1.277, 11.07], [9.046, 4.731, 6.525], [3.023, 8.262, 0.233], [0.86, 6.753, 6.591], [6.732, 3.386, 13.821], [13.541, 5.782, 13.534], [11.148, 2.173, 0.133], [5.427, 2.84, 10.003], [0.216, 2.1, 1.891]], "Te": [[7.986, 11.388, 1.712], [9.411, 4.009, 4.081], [9.654, 0.216, 4.617], [11.557, 10.899, 13.843], [5.966, 11.674, 5.239], [1.234, 12.566, 12.539], [11.666, 5.48, 11.606], [10.576, 6.586, 7.54], [3.34, 2.716, 6.787], [3.413, 6.847, 6.136], [5.594, 0.864, 3.618], [11.265, 9.868, 9.181], [5.742, 3.615, 3.149], [1.579, 4.227, 12.478], [0.97, 8.32, 12.439], [4.177, 1.279, 13.699], [13.21, 11.451, 3.898], [5.933, 2.11, 7.531], [0.732, 5.593, 8.915], [8.266, 12.888, 8.586], [7.65, 2.83, 11.287], [4.241, 8.805, 10.298], [9.577, 10.005, 5.542], [11.312, 13.479, 11.372], [4.441, 10.489, 13.743], [13.571, 5.242, 4.837], [12.268, 4.066, 1.642], [12.678, 0.167, 0.879], [8.593, 1.344, 0.574], [12.372, 13.497, 7.194], [2.811, 12.996, 6.587], [2.113, 8.208, 2.681], [10.926, 7.881, 2.85], [0.467, 1.74, 4.44], [9.317, 2.57, 7.985], [7.936, 11.073, 11.732], [4.715, 5.326, 10.035], [3.118, 4.427, 2.72], [12.06, 2.417, 7.745], [11.545, 2.644, 11.47], [8.016, 7.203, 10.399], [13.515, 9.021, 6.204], [2.905, 12.403, 2.497], [6.561, 7.552, 3.34], [1.217, 10.711, 9.317], [1.347, 1.456, 10.092], [6.767, 5.924, 6.748], [4.851, 12.961, 10.234], [8.562, 5.584, 0.28], [5.346, 10.002, 7.975], [10.823, 8.327, 13.165], [4.604, 6.224, 13.656]]}}, "structure_relaxed_by_dft": {"cubic_cell_side_angstrom": 13.881, "positions_angstrom": {"Ga": [[1.051, 13.139, 4.514], [9.007, 6.293, 2.579], [3.515, 11.25, 11.888], [8.463, 12.434, 6.061]], "Ge": [[7.811, 10.226, 3.723], [2.322, 2.745, 1.033], [9.684, 9.192, 10.799], [7.871, 8.555, 7.72], [3.045, 9.826, 6.556], [12.03, 7.214, 4.794], [1.637, 12.664, 9.016], [2.989, 4.763, 8.044], [6.873, 7.654, 0.234], [8.095, 0.185, 2.856], [10.618, 12.643, 9.068], [0.279, 10.406, 13.823], [1.123, 10.688, 2.255], [6.473, 9.007, 11.954], [3.637, 1.479, 11.323], [8.944, 5.053, 6.281], [3.267, 8.431, 0.493], [0.623, 6.54, 6.596], [6.732, 3.605, 13.78], [13.302, 5.663, 13.697], [11.032, 1.912, 0.099], [5.378, 2.844, 10.162], [0.124, 1.811, 2.013]], "Te": [[8.131, 11.721, 1.609], [9.232, 4.086, 3.903], [9.955, 0.185, 4.617], [11.609, 10.658, 0.203], [6.064, 11.655, 5.085], [1.203, 12.293, 12.334], [11.798, 5.326, 11.52], [10.906, 6.547, 7.114], [3.037, 2.289, 7.088], [3.263, 6.775, 6.358], [5.761, 0.998, 3.817], [11.131, 10.062, 8.77], [5.882, 3.785, 3.33], [1.634, 4.227, 12.772], [1.274, 8.275, 12.659], [4.305, 1.297, 0.018], [13.034, 11.295, 3.896], [5.715, 2.003, 7.669], [0.488, 5.015, 8.728], [8.15, 13.158, 8.53], [7.681, 2.815, 11.295], [4.102, 9.071, 10.376], [9.59, 10.05, 5.624], [11.34, 13.212, 11.433], [4.814, 10.562, 0.18], [13.626, 5.206, 4.454], [12.165, 3.789, 1.578], [12.536, 13.82, 0.927], [8.378, 1.383, 0.498], [12.137, 13.76, 7.219], [2.765, 12.763, 6.48], [2.396, 8.529, 2.939], [10.939, 8.019, 2.615], [0.048, 1.657, 4.617], [8.911, 2.852, 7.695], [8.146, 11.024, 11.783], [4.513, 5.288, 10.087], [3.096, 4.065, 3.134], [11.682, 2.522, 7.922], [11.349, 2.363, 11.385], [7.969, 7.239, 10.316], [13.635, 9.027, 5.89], [2.449, 12.905, 2.309], [6.79, 7.834, 3.066], [1.57, 9.891, 8.873], [1.018, 2.003, 11.215], [6.748, 6.438, 6.436], [4.259, 13.061, 10.108], [8.668, 5.68, 0.024], [5.474, 10.16, 7.967], [11.262, 8.224, 12.658], [4.651, 6.267, 0.069]]}}, "run_times": ["a learned potential's quench at 0.5 K/ps in LAMMPS, 4 melts to a run, 4 runs (400 atoms): 5,594 to 6,719 s each on 4 vCPUs (AMD EPYC).", "a learned potential's quench of 6 small cells in LAMMPS (80 atoms): 360 s on 4 vCPUs (AMD EPYC).", "r²SCAN-D3 relaxation, 6 runs (79 to 83 atoms): 107 to 423 s each on 16 vCPUs (AMD EPYC, Intel Xeon).", "r²SCAN-D3 single point, 6 runs (79 to 83 atoms): 11 to 29 s each on 16 vCPUs (AMD EPYC, Intel Xeon).", "HSE06 single point, 6 runs (79 to 83 atoms): 29 to 108 s each on 16 vCPUs (AMD EPYC, Intel Xeon)."]}